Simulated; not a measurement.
{"formula": "Rb6MnS4", "space_group": "P6_3mc", "property": "Bader charges", "method": {"name": "r²SCAN+rVV10, with Bader's analysis of the density", "program": "our DFT code", "known_error": "In our tests on over 100 crystals, our DFT code's and VASP's mean charges of an element differed by 0.01 e in the median, and by about 0.3 e at most, in perchlorates, where our DFT code's match a calculation with all the electrons."}, "notes": ["A Bader charge is not an oxidation state: in a salt it's usually smaller, and in an alloy it also counts how the atoms share the space.", "Our own script averages the atoms' charges, and gives any maximum of the density on a bond between two like atoms of a non-metal or metalloid to those atoms.", "The remaining notes are on the crystal's structure and ground state.", "Without a U, the gap in r²SCAN+rVV10 of a compound with moments on an open d shell can be several times too narrow.", "r²SCAN+rVV10 can choose the wrong magnetic order, or give one to a crystal that really has none."], "structure": {"cell": {"a": 10.182, "c": 7.917}, "sites": [["Rb", "6c", 0.1466, 0.8534, 0], ["Rb", "6c", 0.471, 0.529, 0.3169], ["Mn", "2b", "1/3", "2/3", 0.7034], ["S", "2b", "1/3", "2/3", 0.0146], ["S", "6c", 0.1999, 0.8001, 0.6077]], "relaxed_in": "r²SCAN+rVV10", "starting_structure": "a guess, made by putting other elements into another crystal's structure, and relaxing or resizing it with learned potentials"}, "values": {"mean_charges_e": {"Rb": 0.77, "Mn": 1.14, "S": -1.44}, "mean_basin_volumes_Å3": {"Rb": 28.8, "Mn": 14.1, "S": 38.9}}, "ground_state": {"method": "r²SCAN+rVV10", "program": "our DFT code", "energy_above_hull_meV_per_atom": 0, "magnetic_order": "antiferromagnetic"}, "notes_on_the_results": {"notes": ["The basins leave out 4% of the cell, where the density is under 0.001 electrons per bohr³.", "The remaining notes are on the crystal's structure and ground state.", "The spins lie 7.1 Å or more apart and hardly couple, so they would be paramagnetic at all but the lowest temperatures."]}, "run_times": {"this_property": ["Our DFT code, r²SCAN+rVV10 single point with Bader charges (44 atoms, 40 k-points, spin-polarised): 4.5 min on 16 vCPUs (Intel Xeon)."]}}